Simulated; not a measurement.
{"formula": "V2Pt", "space_group": "Fmmm", "property": "magnetic ordering temperature, exchange couplings and magnons", "method": {"name": "r²SCAN linear response, with a classical Monte Carlo", "program": "The DFT code and UppASD 6.0.2"}, "notes": ["The spins are turned slightly, with all the electrons free to relax, and the energy is mapped on E = −Σ J e·e over pairs of unit vectors, so a positive J favours parallel spins.", "The model leaves out anisotropy, which can hold a collinear order against a small gain.", "The Curie–Weiss temperature is much rougher than an ordering temperature, and can have the wrong sign where couplings compete.", "A coupling's neighbours are the number of such pairs that an atom of its first site has, on average.", "The values leave out spin–orbit coupling."], "caution": "Some of these results are doubtful; see the notes after them.", "values": {"neel_temperature_K": null, "mean_field_temperature_K": null, "curie_weiss_temperature_K": -217, "model_keeps_the_order": false, "magnon_bandwidth_meV": null, "mean_spins_with_what_they_induce_μB": {"V": 0.82}, "chief_couplings": [{"pair": "V–V", "distance_Å": 2.66, "neighbours": 4, "spins": "opposed", "J_meV": -5.47}, {"pair": "V–V", "distance_Å": 2.74, "neighbours": 2, "spins": "opposed", "J_meV": -5.95}, {"pair": "V–V", "distance_Å": 2.79, "neighbours": 2, "spins": "parallel", "J_meV": -5.63}, {"pair": "V–V", "distance_Å": 3.7, "neighbours": 2, "spins": "parallel", "J_meV": -1.82}, {"pair": "V–V", "distance_Å": 3.83, "neighbours": 2, "spins": "parallel", "J_meV": -1.42}, {"pair": "V–V", "distance_Å": 3.94, "neighbours": 1, "spins": "parallel", "J_meV": 1.05}, {"pair": "V–V", "distance_Å": 4.71, "neighbours": 4, "spins": "opposed", "J_meV": 1.77}, {"pair": "V–V", "distance_Å": 4.75, "neighbours": 4, "spins": "opposed", "J_meV": -1.67}, {"pair": "V–V", "distance_Å": 5.32, "neighbours": 4, "spins": "parallel", "J_meV": -5.54}, {"pair": "V–V", "distance_Å": 5.87, "neighbours": 4, "spins": "opposed", "J_meV": -2.52}]}, "structure": {"cell": {"a": 3.696, "b": 3.829, "c": 11.926}, "sites": [["V", "8i", 0, 0, 0.3349], ["Pt", "4a", 0, 0, 0]], "relaxed_in": "r²SCAN", "starting_structure": "a guess, made by putting other elements into a structure that a learned potential had relaxed, and scaling its cell"}, "ground_state": {"method": "r²SCAN", "program": "dft", "energy_above_hull_meV_per_atom": 169, "magnetic_order": "antiferromagnetic", "kind_of_order_is_decided_in_this_method": false}, "notes_on_the_results": {"notes": ["The state that began with all its spins parallel has moments of quite other sizes, and lies 0.67 meV per spin above this order in r²SCAN, which is far less than in the model. So its spins don't follow the model, and none of these values can be relied on.", "In this calculation it is a metal.", "All of one atom's couplings add up to: V +13.9 meV. In such a sum each counts as positive where it favours this order. The model fades them out between 12 and 24 Å, and each sum is of the faded ones, though the chief couplings are given whole. Couplings that aren't listed change these sums markedly. In the model, parallel spins lie 35 meV per spin above this order, with the structure held.", "Cooled in UppASD, the model ends in another collinear order, 16 meV per spin below this order. That gain is 69.1% of the cooled state's energy. In that state the V–V pairs at 2.79 Å that are parallel in this order have a mean cosine of −1.00, and the V–V pairs at 5.32 Å that are parallel in this order have a mean cosine of −1.00.", "In a classical Monte Carlo (UppASD) the cooled state orders at 105 K, against 174 K in mean field. Since that state isn't the collinear order that was calculated, neither of its temperatures is given as a value. Couplings from small turns may not hold so far from the calculated order, so they suggest only that turning some spins would lower it. In one direction its order has next to no stiffness, since its layers or chains are hardly coupled or since couplings cancel, and a lone layer or chain of such spins never quite orders. So the Monte Carlo's figure is only an estimate: the temperature at which the order spreads across the finite sample that was simulated, or across one of its layers. Whether and where the real crystal orders would depend on its anisotropy and on quantum fluctuations, which are left out.", "The response is on a k-mesh of 1,404 points, with a smearing of 0.1 eV.", "A metal's distant couplings converge slowly. In our test on 142 metals of up to 16 atoms, by the force theorem, a k-mesh 1.5 times as fine, with the couplings faded out by 36 Å, changed the mean-field temperature by a median 1%. It changed those stiffnesses and magnon speeds that we would give as values by a median 3%, and one in ten by over 14%, and it reversed the order's stability against small turns in 9 of the metals.", "The remaining notes are on the crystal's structure and ground state.", "The crystal's relaxation moved far from the starting structure.", "Another structure of this formula, one built by analogy with a form of Nb₂Pt, in space group P4_2/mnm, lies 67 meV per atom below the crystal.", "The magnetic order is undecided, since the lowest states are too close to rank with confidence. DFT often gives a metal weak moments that the real one lacks, so this one's may not be real."]}, "run_times": {"this_property": ["r²SCAN single point (6 atoms, 200 k-points, spin-polarised, light settings): 10 s on 4 vCPUs (AMD EPYC).", "r²SCAN single point with exchange couplings (6 atoms, 1,404 k-points, spin-polarised): 15 min on 16 vCPUs (Intel Xeon).", "UppASD, classical Heisenberg Monte Carlo temperature scan with the model's ground state (4 spins and 5,444 couplings per cell, supercells of some thousands of spins): 23 min on 4 vCPUs (Intel Xeon).", "Together these used 5.5 vCPU-hours."]}}